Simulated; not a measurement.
{"series": "Pairs of C on a site of O with a defect on a site of Hf in polar Hf0.5Zr0.5O2 with its cations ordered, at the charge 0", "what_changes": "the partner", "about": "These values are gathered from the members' own records, and the series may have further members that aren't given here. A pair of members is compared in the methods that have both. The methods disagree on it if two put it in opposite orders, each by more than any stated margin, and it's otherwise too close to tell if one is within that margin. Signs are counted likewise. A percentage is null where the mean size is within the margin. Agreement between methods doesn't show that they're right.", "quantities": [{"quantity": "the relaxation volume, in Å³", "methods_and_checks": ["Plane-wave PAW DFT, from supercells' stresses, with each method on its own lattice. Against measurements, and as a share of their mean size, HSE06 missed the volumes of 12 dopants in Si, Ge, GaAs and diamond by 20% on average, the pressure shifts of 16 levels in Si, Ge, GaAs and InP by 19%, and the traceless dipoles of 6 defects in Si and diamond by 26%, with every clear sign right. Most of those levels' shifts are largely the band's own. No other host was checked, and so no oxide or nitride."], "members": [{"member": "Al on a site of Hf", "HSE06": 4.5, "DD-r²SCAN": 4.5, "r²SCAN": 4.7}, {"member": "Sr on a site of Hf", "HSE06": 18.0, "DD-r²SCAN": 18.0, "r²SCAN": 18.4}, {"member": "W on a site of Hf", "HSE06": -0.4, "DD-r²SCAN": -0.3, "r²SCAN": 0.0}], "agreement": {"margin": 0.7, "all methods": {"on_each_member's_sign": {"agree": 2, "disagree": 0, "too_close_to_tell": 1}, "on_each_pair's_order": {"agree": 3, "disagree": 0}}, "DD-r²SCAN against HSE06": {"on_each_member's_sign": {"agree": 2, "disagree": 0, "too_close_to_tell": 1}, "on_each_pair's_order": {"agree": 3, "disagree": 0}, "mean_difference": 0.0333, "mean_absolute_difference_as_percent_of_the_mean_size": 0.4, "mean_absolute_difference_in_changes_between_members_as_percent_of_their_mean_size": 0.5}, "r²SCAN against HSE06": {"on_each_member's_sign": {"agree": 2, "disagree": 0, "too_close_to_tell": 1}, "on_each_pair's_order": {"agree": 3, "disagree": 0}, "mean_difference": 0.333, "mean_absolute_difference_as_percent_of_the_mean_size": 4.4, "mean_absolute_difference_in_changes_between_members_as_percent_of_their_mean_size": 1.1}}}]}